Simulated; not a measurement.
{"formula": "Na2CuAlAs2", "space_group": "Ibam", "property": "Bader charges", "method": {"name": "r²SCAN, with Bader's analysis of the density", "program": "our DFT code", "known_error": "In our tests on over 100 crystals, our DFT code's and VASP's mean charges of an element differed by 0.01 e in the median, and by about 0.3 e at most, in perchlorates, where our DFT code's match a calculation with all the electrons."}, "notes": ["A Bader charge is not an oxidation state: in a salt it's usually smaller, and in an alloy it also counts how the atoms share the space.", "Our own script averages the atoms' charges, and gives any maximum of the density on a bond between two like atoms of a non-metal or metalloid to those atoms.", "The remaining notes are on the crystal's structure and ground state.", "The gap in r²SCAN is typically 20 to 30% too narrow, by our tests."], "structure": {"cell": {"a": 5.61, "b": 14.05, "c": 5.952}, "sites": [["Na", "8j", 0.2297, 0.1758, 0], ["Cu", "4a", 0, 0, 0.25], ["Al", "4b", 0.5, 0, 0.25], ["As", "8j", 0.2374, 0.3934, 0]], "relaxed_in": "r²SCAN", "starting_structure": "a guess, made by putting other elements into another crystal's structure, and relaxing or resizing it with learned potentials"}, "values": {"mean_charges_e": {"Na": 0.83, "Cu": 0.1, "Al": 2.02, "As": -1.89}, "mean_basin_volumes_Å3": {"Na": 9.8, "Cu": 15.3, "Al": 6.8, "As": 37.8}}, "ground_state": {"method": "r²SCAN", "program": "our DFT code", "energy_above_hull_meV_per_atom": 0, "magnetic_order": "none"}, "run_times": {"this_property": ["Our DFT code, r²SCAN single point with Bader charges (12 atoms, 160 k-points): 36 s on 4 vCPUs (Intel Xeon)."]}}